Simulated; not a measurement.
{"formula": "Pt4Au2Si7", "space_group": "C2/m", "property": "plasma frequency and Fermi velocity", "method": {"name": "r²SCAN", "program": "The DFT code and BoltzTraP2 26.3.1", "known_error": "In our tests on 28 metals, its plasma frequencies missed the measured ones by 13% in the median and were mostly too high, most of all in the magnets Fe and FeSn, at 1.7 and 2.6 times the measured."}, "notes": ["BoltzTraP2 interpolated the bands from 770 irreducible k-points. The sums over the Fermi surface are at 300 K, without spin–orbit coupling. The plasma frequency is Drude's, unscreened. All electrons are taken to have one mean free path λ, which isn't calculated. Correlations that make electrons heavier are left out."], "structure": {"cell": {"a": 13.431, "b": 3.979, "c": 8.566, "beta": 110.4}, "sites": [["Pt", "4i", 0.1575, 0, 0.5951], ["Pt", "4i", 0.4892, 0, 0.8235], ["Au", "4i", 0.3002, 0, 0.9224], ["Si", "2a", 0, 0, 0], ["Si", "4i", 0.0067, 0, 0.3387], ["Si", "4i", 0.3338, 0, 0.5702], ["Si", "4i", 0.3374, 0, 0.2259]], "relaxed_in": "r²SCAN", "starting_structure": "a guess, made by putting other elements into another crystal's structure, and relaxing or resizing it with learned potentials"}, "values": {"plasma_frequency_eV": 3.57, "rms_fermi_velocity_1e5_m_per_s": 7.05, "resistivity_times_mean_free_path_1e-16_ohm_m2": 29.5, "lowest_plasma_frequency_eV": 1.54, "highest_plasma_frequency_eV": 5.36, "resistivity_times_mean_free_path_along_best_axis_1e-16_ohm_m2": 13.8, "resistivity_times_mean_free_path_along_worst_axis_1e-16_ohm_m2": 126}, "ground_state": {"method": "r²SCAN", "program": "dft", "energy_above_hull_meV_per_atom": 30, "magnetic_order": "none"}, "notes_on_the_results": {"notes": ["The plasma frequency is 5.36 eV along b, 2.69 at 7° from c and 1.54 at 7° from the normal to the bc plane, with a root mean square of 3.57. On their own k-mesh, these sums have 0.16 states per eV and atom at the Fermi level.", "The resistivity times λ is 13.8 × 10⁻¹⁶ Ω m² along b, 46.8 at 9° from c and 126 at 9° from the normal to the bc plane, with a harmonic mean of 29.5."]}, "run_times": {"this_property": ["r²SCAN single point with band energies, 5 runs (13 atoms, 225 k-points): from 11 s (bands at 109 k-points) to 22 s (bands at 770 k-points) on 16 vCPUs (AMD EPYC), summing to 79 s.", "BoltzTraP2, band interpolation and Boltzmann transport, 3 runs (13 atoms, 5 bands): from 4 s (109 irreducible k-points) to 7 s (770 irreducible k-points) on 4 vCPUs (AMD EPYC), summing to 15 s.", "Together these used 22 vCPU-minutes."]}}